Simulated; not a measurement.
{"subject": "a clean grain boundary", "material": "WC (WC type)", "boundary": "(10-12) twin boundary", "method": "Plane-wave PAW DFT in our DFT code, at 0 K, without vibrations or spin–orbit coupling. The cell is a periodic bicrystal of 40 atoms, with two equivalent boundaries about 13 Å apart. r²SCAN relaxed its atoms (to 0.01 eV/Å, from a shaken start in place of the program's test for saddles) and its third vector, with the other two held at r²SCAN's bulk lattice. The boundary's energy is the bicrystal's excess over the perfect crystal, on the same k-points in the plane. The work of separation is the energy to part one boundary into two faces in the same repeat, so it has no plastic work and no larger reconstruction. The faces are as the cut leaves them, and may keep part of the boundary. r²SCAN relaxed the faces on a coarser mesh, and their energy is on the bicrystal's. The values in PBEsol and RPBE are single points on r²SCAN's structures, scaled evenly to each method's own bulk volume. The bicrystal's mesh has 208 k-points, a Gaussian smearing of 0.15 eV is extrapolated to none, and the smooth cutoff's middle is 450 eV in r²SCAN, 450 eV in PBEsol and 450 eV in RPBE. The search for lower electronic states was on for these energies.", "search": "Potentials only proposed the structures. 839 trials, many with annealing, varied the grains' slide and the boundary's number of atoms, in repeats of up to 3 coincidence cells, at the crystal's own composition. Most ran on the learned potential NEP89, and the learned potential PET-MAD ranked the best. The first two searches, which were independent, ended on the same energy. r²SCAN relaxed 3 candidates, and this is the lowest that ended soundly, or the simplest within 0.003 J/m² plus 0.7% of it. The cut is the weakest that the potential found among 19 flat and wavy ones, with the two weakest compared in r²SCAN.", "lab_check": "Our energies of conducting compounds' boundaries have no lab check, as we found no usable measurement.", "our_tests": "These are of samples from all our crystals. Of 62 boundaries searched again, about three times as long and from other seeds, 4 fell by 3 to 5% in energy and no other by over 1%. In 30, grains 1.7 times as thick changed the energy by 1.3% on average (at most 6.5%), and the excess volume by 0.03 Å (10% of its mean). Relaxing 13 again, with no symmetry and the program's own tolerances and test for saddles, left 12 within 0.5%, while one grain of the other transformed. On six, VASP's r²SCAN was within 3% of our DFT code's in the work of separation, and in the energy within 4%, or 0.003 J/m² for a twin of 0.02.", "doubts": ["Its work of separation is an upper bound, as a larger repeat or a further search may find a weaker cut."], "geometry": {"relation": "The upper grain is the lower one turned by 180° about the boundary's normal.", "disorientation_deg": 82, "lower_grain's_directions": {"x": "[1-210]", "y": "[10-1-1]"}, "r²SCAN_lattice_constants_A": [2.913, 2.913, 2.836], "in_series": ["twins by 180° on planes through [1-210], at 59° (twice the plane's angle to (0001))", "twins by 180° about the boundary's normal"]}, "boundary_energy_J_m2": {"r²SCAN": 2.43, "PBEsol": 2.373, "RPBE": 2.193}, "work_of_separation_J_m2": {"r²SCAN": 6.79, "PBEsol": 7.34, "RPBE": 5.96}, "agreement": "The methods agree on the sign of the boundary's energy, and span 10% of r²SCAN's value. The methods agree on the sign of the work of separation, and span 20% of r²SCAN's value.", "r²SCAN_plain_faces": {"about": "r²SCAN relaxed the perfect crystal's slab, 14 Å thick or more and in its smallest repeat, at the flat cut on this plane that the potential found weakest. Where the grains' planes differ, it's the mean of their two slabs. The work to those faces is the work of that cleaving less the boundary's energy.", "work_of_cleaving_the_perfect_crystal_J_m2": 9.25, "work_of_separation_to_those_faces_J_m2": 6.82}, "r²SCAN_form": {"about": "A bond joins unlike atoms within 2.75 Å, so any between like atoms go uncounted. An atom is disturbed if its nearest shells, of twelve or more atoms, lie, as a root mean square, over a tenth of the shortest bond from their places in either grain. A hole's radius is the distance from its middle to the nearest nucleus. Counts are for one boundary.", "excess_volume_A3_per_A2": 0.14, "repeat_in_coincidence_cells": 1, "repeat's_area_A2": 16.9, "the_boundary's_plane_is": "no mirror or glide plane", "disturbed_atoms_per_nm2": 47.5, "net_bonds_missing_per_nm2": 11.9, "bonds_cut_in_separation_per_nm2": 23.7, "shortest_distances_A": {"bicrystal": {"C–C": 1.48, "C–W": 2.01, "W–W": 2.81}, "bulk": {"C–C": 2.84, "C–W": 2.2, "W–W": 2.84}}, "roomiest_hole's_radius_A": {"bicrystal": 2.05, "bulk": 1.82}}, "r²SCAN_sites": {"about": "The 8 most disturbed of the boundary's unlike sites, and then the bulk's.", "columns": ["element", "height_over_the_boundary_A", "in_each_repeat", "bonds", "shortest_bond_A", "mean_bond_A", "voronoi_volume_A3", "bader_charge_e"], "rows": [["W", -0.3, 1, 6, 2.01, 2.26, 11.9, 1.31], ["C", 0.16, 1, 6, 2.14, 2.32, 9.5, -1.17], ["W", 1.09, 1, 5, 2.14, 2.16, 11.6, 1.32], ["C", -1.18, 1, 5, 2.17, 2.18, 8.9, -1.12], ["C", 1.66, 1, 5, 2.01, 2.1, 10.6, -1.51], ["W", -1.51, 1, 5, 2.18, 2.21, 12.3, 1.15], ["W", 2.27, 1, 6, 2.14, 2.21, 10.7, 1.47], ["C", -2.31, 1, 6, 2.18, 2.21, 10.5, -1.49], ["W", "bulk", null, 6, 2.2, 2.2, 10.4, 1.49], ["C", "bulk", null, 6, 2.2, 2.2, 10.4, -1.49]]}, "r²SCAN_other_forms": [{"repeat_in_coincidence_cells": 1, "boundary_energy_J_m2": 2.508, "excess_volume_A3_per_A2": 0.21}], "r²SCAN_structure": {"about": "The relaxed bicrystal, in Cartesian Å. One boundary lies at z = 12.50, and the other at about 0.", "cell": [[2.913, 0.0, 0.0], [0.0, 5.787, 0.0], [0.0, 0.0, 25.002]], "atoms": ["C 2.18 1.27 0.16", "W 0.73 0.01 1.09", "C 0.73 3.71 1.66", "W 2.18 2.26 2.27", "C 2.18 0.12 2.72", "W 0.73 4.47 3.57", "C 0.73 2.30 3.95", "W 2.18 0.89 4.78", "C 2.18 4.51 5.21", "W 0.73 3.08 6.02", "C 0.73 0.92 6.44", "W 2.18 5.28 7.26", "C 2.18 3.11 7.68", "W 0.73 1.69 8.50", "C 0.73 5.32 8.92", "W 2.18 3.89 9.71", "C 2.18 1.70 10.19", "W 0.73 0.29 10.99", "C 0.73 3.89 11.32", "W 2.18 2.53 12.20", "C 0.73 4.52 12.66", "W 2.18 5.78 13.59", "C 2.18 2.08 14.16", "W 0.73 3.52 14.77", "C 0.73 5.67 15.22", "W 2.18 1.32 16.07", "C 2.18 3.48 16.45", "W 0.73 4.90 17.28", "C 0.73 1.28 17.71", "W 2.18 2.71 18.52", "C 2.18 4.87 18.94", "W 0.73 0.50 19.76", "C 0.73 2.68 20.18", "W 2.18 4.10 21.00", "C 2.18 0.46 21.42", "W 0.73 1.90 22.21", "C 0.73 4.09 22.69", "W 2.18 5.50 23.49", "C 2.18 1.90 23.82", "W 0.73 3.25 24.70"]}, "notes_on_the_results": {"doubts": ["In r²SCAN and RPBE the cleaved cell is spin-polarised."]}, "run_times": ["search for the boundary's low forms, on the learned potential NEP89 (in LAMMPS) and the learned potential PET-MAD, 2 runs: 286 to 359 s each on 16 vCPUs (AMD EPYC, Intel Xeon).", "r²SCAN relaxation of the bulk, in our DFT code (2 atoms): 23 s on 16 vCPUs (AMD EPYC).", "r²SCAN relaxation of one form of the boundary, with single points of it and of the perfect crystal, in our DFT code, 3 runs (40 atoms): 155 to 338 s each on 16 vCPUs (Intel Xeon).", "r²SCAN single points of the bicrystal and the perfect crystal, in our DFT code, 2 runs (40 atoms): 197 to 213 s each on 16 vCPUs (AMD EPYC).", "search for the weakest cut, on the learned potential PET-MAD (40 atoms): 42 s on 16 vCPUs (AMD EPYC).", "r²SCAN relaxation and single point of the cleaved cell, in our DFT code, 3 runs (24 to 40 atoms): 490 to 1,540 s each on 16 vCPUs (Intel Xeon).", "PBEsol relaxation of the bulk, in our DFT code (2 atoms): 26 s on 16 vCPUs (AMD EPYC).", "PBEsol single points of the bicrystal and the perfect crystal, in our DFT code (40 atoms): 175 s on 16 vCPUs (Intel Xeon).", "PBEsol single point of the cleaved cell, in our DFT code (40 atoms): 489 s on 16 vCPUs (Intel Xeon).", "RPBE relaxation of the bulk, in our DFT code (2 atoms): 22 s on 16 vCPUs (AMD EPYC).", "RPBE single points of the bicrystal and the perfect crystal, in our DFT code (40 atoms): 317 s on 16 vCPUs (Intel Xeon).", "RPBE single point of the cleaved cell, in our DFT code (40 atoms): 400 s on 16 vCPUs (Intel Xeon).", "search for the perfect crystal's weakest flat cut, on the learned potential PET-MAD (24 atoms): 20 s on 8 vCPUs (AMD EPYC)."]}